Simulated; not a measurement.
{"formula": "Ca6N2Se3", "space_group": "R-3c", "property": "phonon spectrum", "method": {"name": "harmonic phonons by finite displacements in r²SCAN", "program": "The DFT code for the forces and phonopy 4.13 for the interpolation, with our own scripts for the force constants and sums", "known_error": "In our tests of r²SCAN on insulators without moments, the highest optical frequency at Γ, without any longitudinal shift, was typically 1.3% from the measured one (91 crystals) and the entropy at 298 K 1.2% (62), with nine in ten within about 6 and 4%, but one soft polar mode was 30% too low."}, "notes": ["The force constants are from frozen waves at 4 distinct wavevectors, on a superlattice that is at least 15 Å across.", "The LO–TO splitting is from Born charges and ε∞ found by perturbation theory with r²SCAN.", "The optical frequencies at Γ are without the shift of the longitudinal modes.", "The sums over the modes are given whether or not the crystal survives to each temperature, and leave out anharmonicity and thermal expansion.", "An instability between the calculated wavevectors could be missed, as could a weak one to a uniform strain.", "The Debye temperature is that of a Debye spectrum with the same mean frequency, and can lie far from the usual one, which rests on the sound waves.", "The dispersion's lines are in the reciprocal axes of the conventional cell, and run from Γ up to the wave that doubles the primitive cell. A point with * is interpolated, which is least sure for the lowest branches, and can make a real mode imaginary. At ζ = 0 the longitudinal modes have their shift for that direction.", "Wavevectors q are in the reciprocal axes of the conventional cell.", "The remaining notes are on the crystal's structure and ground state.", "The gap in r²SCAN is typically 20 to 30% too narrow, by our tests."], "values": {"has_imaginary_modes": false, "highest_frequency_cm-1": 555, "optical_frequencies_at_gamma_cm-1": [99, 99, 100, 100, 102, 105, 105, 107, 107, 110, 110, 112, 114, 120, 121, 121, 126, 129, 130, 130, 136, 137, 138, 138, 141, 141, 144, 144, 150, 150, 184, 189, 189, 190, 190, 203, 214, 214, 220, 220, 231, 231, 236, 236, 253, 265, 265, 267, 304, 305, 311, 311, 339, 340, 350, 350, 440, 440, 443, 443, 446, 526, 546], "highest_longitudinal_frequency_at_gamma_cm-1": 555, "frequencies_at_zone_boundary_cm-1": {"q = (1/2, 0, 1/2)": [61, 61, 74, 74, 91, 91, 98, 98, 105, 105, 107, 107, 112, 112, 116, 116, 121, 121, 123, 123, 126, 126, 130, 130, 134, 134, 145, 145, 147, 147, 157, 157, 167, 167, 172, 172, 202, 202, 205, 205, 223, 223, 224, 224, 235, 235, 248, 248, 261, 261, 283, 283, 319, 319, 329, 329, 334, 334, 408, 408, 438, 438, 478, 478, 542, 542], "q = (0, 1/2, 1)": [71, 72, 75, 77, 87, 88, 90, 96, 102, 105, 108, 110, 111, 114, 114, 115, 119, 122, 124, 126, 126, 130, 132, 132, 138, 138, 139, 143, 144, 149, 151, 157, 158, 176, 189, 189, 189, 193, 207, 207, 208, 220, 220, 229, 234, 234, 247, 256, 267, 268, 272, 289, 303, 312, 322, 339, 340, 345, 352, 429, 440, 441, 464, 497, 537, 548], "q = (0, 0, 3/2)": [77, 77, 89, 89, 89, 89, 103, 103, 103, 103, 112, 112, 112, 112, 115, 115, 124, 124, 127, 127, 129, 129, 129, 129, 136, 136, 143, 143, 143, 143, 143, 143, 166, 166, 166, 166, 199, 199, 199, 199, 227, 227, 227, 227, 247, 247, 247, 247, 252, 252, 281, 281, 316, 316, 332, 332, 332, 332, 403, 403, 456, 456, 456, 456, 547, 547]}, "dispersion_cm-1": {"(ζ, 0, 0)": {"ζ = 0": [0, 0, 0, 99, 99, 100, 100, 102, 105, 105, 107, 107, 110, 110, 112, 114, 120, 121, 121, 126, 129, 130, 130, 136, 137, 138, 139, 141, 141, 144, 149, 150, 184, 189, 189, 190, 190, 196, 203, 214, 214, 220, 220, 231, 231, 236, 236, 253, 265, 265, 267, 304, 305, 311, 319, 339, 340, 350, 350, 440, 442, 443, 446, 511, 526, 546], "ζ = 3/4*": [66, 74, 78, 79, 83, 90, 92, 96, 103, 103, 108, 108, 109, 111, 117, 117, 122, 123, 123, 124, 126, 127, 133, 134, 134, 136, 141, 142, 147, 147, 151, 152, 160, 178, 182, 189, 190, 195, 205, 210, 218, 221, 226, 229, 232, 235, 249, 251, 259, 265, 271, 290, 304, 315, 320, 341, 341, 345, 349, 432, 439, 452, 463, 488, 540, 548], "ζ = 3/2": [71, 72, 75, 77, 87, 88, 90, 96, 102, 105, 108, 110, 111, 114, 114, 115, 119, 122, 124, 126, 126, 130, 132, 132, 138, 138, 139, 143, 144, 149, 151, 157, 158, 176, 189, 189, 189, 193, 207, 207, 208, 220, 220, 229, 234, 234, 247, 256, 267, 268, 272, 289, 303, 312, 322, 339, 340, 345, 352, 429, 440, 441, 464, 497, 537, 548]}, "(ζ, ζ, 0)": {"ζ = 0": [0, 0, 0, 99, 99, 100, 100, 102, 105, 105, 107, 107, 110, 110, 112, 114, 120, 121, 121, 126, 129, 130, 130, 136, 137, 138, 139, 141, 141, 144, 149, 150, 184, 189, 189, 190, 190, 196, 203, 214, 214, 220, 220, 231, 231, 236, 236, 253, 265, 265, 267, 304, 305, 311, 319, 339, 340, 350, 350, 440, 442, 443, 446, 511, 526, 546], "ζ = 1/3*": [54, 60, 80, 83, 86, 93, 98, 98, 101, 103, 104, 105, 110, 111, 113, 114, 121, 121, 122, 125, 125, 127, 131, 132, 135, 137, 143, 144, 147, 149, 152, 153, 174, 180, 188, 189, 189, 193, 204, 210, 211, 219, 221, 225, 232, 235, 249, 256, 259, 266, 272, 297, 304, 311, 321, 340, 340, 345, 351, 431, 440, 442, 461, 501, 534, 548], "ζ = 1/2": [71, 72, 75, 77, 87, 88, 90, 96, 102, 105, 108, 110, 111, 114, 114, 115, 119, 122, 124, 126, 126, 130, 132, 132, 138, 138, 139, 143, 144, 149, 151, 157, 158, 176, 189, 189, 189, 193, 207, 207, 208, 220, 220, 229, 234, 234, 247, 256, 267, 268, 272, 289, 303, 312, 322, 339, 340, 345, 352, 429, 440, 441, 464, 497, 537, 548]}, "(0, 0, ζ)": {"ζ = 0": [0, 0, 0, 99, 99, 100, 101, 102, 105, 105, 107, 107, 110, 110, 112, 114, 120, 121, 121, 128, 130, 130, 136, 137, 138, 138, 141, 141, 144, 144, 150, 150, 152, 184, 189, 189, 190, 190, 203, 214, 214, 220, 220, 231, 231, 236, 236, 258, 265, 265, 267, 304, 305, 311, 311, 340, 350, 350, 440, 440, 443, 443, 446, 466, 526, 555], "ζ = 3/4*": [57, 57, 83, 83, 85, 86, 97, 98, 101, 101, 109, 109, 111, 111, 116, 118, 121, 123, 123, 128, 128, 129, 130, 134, 136, 136, 141, 141, 145, 146, 146, 158, 158, 170, 170, 196, 196, 196, 206, 206, 222, 222, 222, 233, 233, 242, 242, 254, 258, 258, 278, 281, 315, 322, 322, 328, 340, 340, 365, 433, 433, 466, 466, 475, 546, 546], "ζ = 3/2": [77, 77, 89, 89, 89, 89, 103, 103, 103, 103, 112, 112, 112, 112, 115, 115, 124, 124, 127, 127, 129, 129, 129, 129, 136, 136, 143, 143, 143, 143, 143, 143, 166, 166, 166, 166, 199, 199, 199, 199, 227, 227, 227, 227, 247, 247, 247, 247, 252, 252, 281, 281, 316, 316, 332, 332, 332, 332, 403, 403, 456, 456, 456, 456, 547, 547]}}, "density_of_states": {"bin_width_cm-1": 40, "percent_of_modes": [0, 4, 20, 24, 8, 12, 8, 5, 7, 1, 3, 3, 1, 3]}, "mean_frequency_cm-1": 209, "mean_frequency_by_element_cm-1": {"Ca": 191, "N": 398, "Se": 120}, "debye_temperature_of_the_mean_frequency_K": 402, "widest_gap_cm-1": 15, "branch_groups": [{"branches": 64, "range_cm-1": [0, 511], "kinetic_energy_percent": {"Ca": 56, "Se": 28, "N": 16}}, {"branches": 2, "range_cm-1": [526, 555], "kinetic_energy_percent": {"N": 96}}], "zero_point_energy_meV_per_atom": 39.0, "vibrational_free_energy_meV_per_atom": {"50 K": 39, "100 K": 36, "200 K": 19, "298 K": -7, "600 K": -128, "1000 K": -348}, "vibrational_entropy_J_per_K_mol_atoms": {"50 K": 2.5, "100 K": 9.3, "200 K": 21.2, "298 K": 29.8, "600 K": 46.3, "1000 K": 58.8}, "isochoric_heat_capacity_J_per_K_mol_atoms": {"50 K": 6.0, "100 K": 13.7, "200 K": 20.3, "298 K": 22.5, "600 K": 24.3, "1000 K": 24.7}, "isochoric_specific_heat_at_298_K_J_per_g_K": 0.49, "mean_on_site_force_constant_N_per_m": {"Ca": 101, "N": 140, "Se": 72}, "rms_displacement_along_one_axis_at_298_K_Å": {"Ca": 0.098, "N": 0.086, "Se": 0.092}, "rms_displacement_along_one_axis_at_0_K_Å": {"Ca": 0.052, "N": 0.059, "Se": 0.044}, "rms_displacement_by_axis_at_298_K_Å": {"Ca": {"c": 0.094, "perpendicular to c": 0.099}, "N": {"c": 0.076, "perpendicular to c": 0.09}, "Se": {"c": 0.097, "perpendicular to c": 0.089}}}, "structure": {"cell": {"a": 11.372, "c": 12.855}, "sites": [["Ca", "36f", 0.0219, 0.1667, 0.3822], ["N", "6a", 0, 0, 0.25], ["N", "6b", 0, 0, 0], ["Se", "18e", 0.3741, 0, 0.25]], "relaxed_in": "r²SCAN", "starting_structure": "a guess, made by putting other elements into another crystal's structure, and relaxing or resizing it with learned potentials"}, "ground_state": {"method": "r²SCAN", "program": "dft", "energy_above_hull_meV_per_atom": 0, "magnetic_order": "none"}, "notes_on_the_results": {"notes": ["The zone's boundary is listed only where a wave doubles the cell. The softest mode there has 51% of its kinetic energy on Ca and 45% on Se, and moves the atoms mostly perpendicular to c. Ca moves furthest."]}, "run_times": {"this_property": ["r²SCAN single point (22 atoms, 4×4×4 k-mesh): 23 s on 4 vCPUs (AMD EPYC).", "r²SCAN single point, 56 runs: from 20 s (22 atoms, 4×4×4 k-mesh) to 61 s (44 atoms, 32 k-points) on 16 vCPUs, summing to 38 min.", "r²SCAN DFPT permittivity and Born charges with their ground state (22 atoms, 54 k-points, further k-points of its own for the field's response): 52 s on 16 vCPUs (AMD EPYC).", "phonopy, phonon spectrum and thermal properties from given force constants (22 atoms): 3 s on 4 vCPUs (AMD EPYC).", "phonopy, phonon density of states from given force constants (22 atoms): 2 s on 4 vCPUs (AMD EPYC).", "phonopy, phonon dispersion from given force constants (22 atoms): 2 s on 4 vCPUs (AMD EPYC).", "Together these used 10 vCPU-hours."]}}